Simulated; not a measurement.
{"material": "R-3m Bi₂GeTe₄(0001) on Pnma PbCl₂(001)", "family": "junctions of semiconductors and insulators", "design": {"substrate": "PbCl2", "film": "Bi2GeTe4", "fit": 1}, "method": "One abrupt interface between two stoichiometric slabs in vacuum, at 0 K, with the film strained to the substrate. Indices are on the axes of each space group's standard setting. Each crystal was relaxed beforehand in r²SCAN+rVV10 in VASP. The learned potential PET-MAD ranked its faces and endings, and with D3 chose the arrangement, and but for magnetic metals and some other magnets set the film's thinning and inner displacements and each slab's far face, which DFT holds as they are. r²SCAN+rVV10 in our DFT code (PAW, 480 eV, dipole correction) relaxed up to 6 Å on each side of the interface, and the same atoms of each slab alone, for up to three pairs of endings. The values are those of the pair with the highest work of separation less the cost of its two cuts, which is the potential's less what the bare slabs gain in DFT. Band edges are those of the unstrained bulk crystals in HSE06, plus any spin–orbit shift, lined up by the atoms' potentials in each slab's middle, and followed to the interface along any field there. The spin–orbit shifts of PbCl₂ and Bi₂GeTe₄ are HSE06's own, on that build. They're how far the whole zone's edges move, against the mean potential, when the coupling is turned on.", "check_against_measurements": {"summary": "The valence offsets were compared with published measurements on 103 pairs, whatever face was measured, and the conduction offsets on 40, many of them derived from measured gaps. They were 0.91 and 0.93 eV off (root mean square). Half of the valence offsets were within 0.38 eV, but 19 missed by over 1 eV, and the worst by 3.9 eV. Sorted afterwards, those with a face that is said to be made neutral by a partly filled plane, or with a warning of a field, did no better than predicting no change, and those with a gap of over 6 eV were about 1.2 eV off. The work and the dipole are unchecked. About a fifth of the library was added after this comparison: most of its magnets, ordered alloys and semimetals, every crystal of over 24 atoms, and those with Pr, Nd or a noble gas.", "properties": {"valence offset": {"bar": "missed, with a mean error in a change of 0.92 eV, against a bar of 0.35 and 1.76 for predicting no change", "least_change_taken_as_resolved": "0.95 eV"}, "conduction offset": {"bar": "missed, with a mean error in a change of 0.70 eV, against a bar of 0.35 and 1.42 for predicting no change", "least_change_taken_as_resolved": "0.95 eV"}}}, "known_limit": "Our DFT code often warns that a k-mesh, which is shifted off Γ, lacks the crystal's symmetry. For 107 bulk crystals with that warning, the HSE06 gaps were within 0.1 eV of VASP's. Its effect on the slabs is untested.", "warnings": ["Nothing tests how far the two crystals would react in time, or whether this interface could be grown. Other faces, endings or oxygen contents can give very different values."], "caution": "Some of these results are doubtful; see the notes after them.", "substrate": {"formula": "PbCl2", "space_group": "Pnma", "lattice_lengths_A": [7.567, 4.524, 9.055], "face": "(001)", "cells_in_the_ending": 1, "outer_planes_before_relaxing": "Cl, PbCl at 0.7 Å, PbCl at 2.2 Å, Cl at 2.9 Å", "on_the_relaxed_bare_face": "each element's outermost atom lies at a depth of 0.0 Å for Cl and 0.8 Å for Pb", "hse06_gap_eV": 4.14, "r2scan_rvv10_gap_without_spin_orbit_coupling_eV": 4.26, "spin_orbit_coupling_included": true, "bare_ionisation_energy_eV": 7.28, "bare_electron_affinity_eV": 3.14}, "film": {"formula": "Bi2GeTe4", "space_group": "R-3m", "lattice_lengths_A": [4.333, 4.333, 42.277], "face": "(0001)", "cells_in_the_ending": 1, "outer_planes_before_relaxing": "Te, Bi at 1.7 Å", "on_the_relaxed_bare_face": "each element's outermost atom lies at a depth of 0.0 Å for Te, 1.7 Å for Bi and 5.4 Å for Ge", "note": "The lattice lengths are the unstrained crystal's, and the bare levels the strained film's.", "hse06_gap_eV": 0.11, "r2scan_rvv10_gap_without_spin_orbit_coupling_eV": 0.88, "spin_orbit_coupling_included": true, "bare_ionisation_energy_eV": 5.22, "bare_electron_affinity_eV": 5.11}, "fit": "2 cells of Bi₂GeTe₄(0001) on 1 of PbCl₂(001), with [1-210] along [010], in 34.2 Å² and 52 atoms; the film is strained by +4.4% and +0.8% in the plane and −2.5% along its normal", "values": {"valence_offset_eV": 2.05, "conduction_offset_eV": -1.98, "work_of_separation_J_per_m2": 0.3, "shortest_distance_across_A": 3.58, "interface_dipole_eV": -0.02, "alignment": "straddling (type I), with the lower conduction edge in Bi₂GeTe₄ and the higher valence edge in Bi₂GeTe₄"}, "standard_errors": {}, "definitions": {"valence_offset_eV": "The film's valence edge less the substrate's.", "conduction_offset_eV": "The film's conduction edge less the substrate's.", "work_of_separation_J_per_m2": "The energy to part the interface into two relaxed slabs, with the film still strained.", "shortest_distance_across_A": "The shortest distance between an atom of the substrate and one of the film.", "interface_dipole_eV": "How far joining raises the film's levels against the substrate's, from where a common vacuum level puts them."}, "search": ["the learned potential PET-MAD, with D3's dispersion, relaxed 32 placings, and has a work of separation of 0.27 J/m² for this one", "PbCl₂ ends, before relaxing and in one cell of its face, in Cl, PbCl at 0.7 Å, PbCl at 2.2 Å, Cl at 2.9 Å", "Bi₂GeTe₄ ends, before relaxing and in one cell of its face, in Te, Bi at 1.7 Å"], "other_endings": [], "bonding": "shortest distance across 3.58 Å (Te–Cl, the film's atom first); contacts within 1.17 times their covalent radii and 0.7 Å of both atoms' shortest: none", "structure": {"cell_A": [[4.524, 0.0, 0.0], [0.0, 7.567, 0.0], [0.0, 0.0, 57.6]], "symbols": "Cl Pb Cl Cl Pb Cl Cl Pb Cl Cl Pb Cl Cl Pb Cl Cl Pb Cl Cl Pb Cl Cl Pb Cl Te Bi Te Ge Te Bi Te Te Bi Te Ge Te Bi Te Te Bi Te Ge Te Bi Te Te Bi Te Ge Te Bi Te", "substrate_atoms": 24, "positions_from_the_learned_potential_A": [[3.39, 7.47, 7.0], [1.13, 5.75, 7.75], [1.13, 2.6, 7.65], [3.39, 4.73, 9.19], [3.39, 1.76, 9.18], [1.13, 7.31, 9.97], [1.13, 3.64, 11.59], [3.39, 5.58, 12.17], [3.39, 1.08, 12.36], [1.13, 6.49, 13.72], [1.13, 1.98, 13.92], [3.39, 3.95, 14.51], [3.39, 0.16, 16.1], [1.13, 5.77, 16.69], [1.13, 2.71, 16.89], [3.39, 4.86, 18.25], [3.39, 1.8, 18.45], [1.13, 7.41, 19.04], [1.12, 3.54, 20.64], [3.38, 5.57, 21.33], [3.39, 0.99, 21.43], [1.12, 6.43, 22.9], [1.12, 1.94, 22.91], [3.39, 3.76, 23.5], [3.36, 5.62, 50.6], [3.35, 0.6, 48.93], [1.11, 6.95, 46.87], [3.34, 5.73, 45.23], [3.36, 0.69, 43.59], [1.08, 7.01, 41.55], [3.35, 5.77, 39.87], [3.36, 0.64, 36.83], [1.08, 6.97, 35.15], [3.36, 5.72, 33.12], [1.07, 4.46, 31.48], [1.1, 7.05, 29.88], [3.35, 5.8, 27.81], [1.1, 4.6, 26.17], [1.1, 1.83, 50.6], [1.09, 4.39, 48.93], [3.37, 3.16, 46.87], [1.07, 1.94, 45.23], [1.1, 4.47, 43.59], [3.34, 3.22, 41.55], [1.09, 1.99, 39.87], [1.1, 4.43, 36.83], [3.34, 3.19, 35.15], [1.1, 1.94, 33.12], [3.34, 0.68, 31.48], [3.37, 3.24, 29.82], [1.09, 2.03, 27.79], [3.36, 0.78, 26.08]], "relaxed_positions_A": [[3.39, 7.47, 7.0], [1.13, 5.75, 7.75], [1.13, 2.6, 7.65], [3.39, 4.73, 9.19], [3.39, 1.76, 9.18], [1.13, 7.31, 9.97], [1.13, 3.64, 11.59], [3.39, 5.58, 12.17], [3.39, 1.08, 12.36], [1.13, 6.49, 13.72], [1.13, 1.98, 13.92], [3.39, 3.95, 14.51], [3.39, 0.16, 16.1], [1.13, 5.77, 16.69], [1.13, 2.71, 16.89], [3.39, 4.86, 18.25], [3.39, 1.8, 18.45], [1.13, 7.41, 19.03], [1.12, 3.53, 20.62], [3.38, 5.58, 21.31], [3.39, 0.98, 21.42], [1.12, 6.44, 22.89], [1.12, 1.94, 22.89], [3.38, 3.75, 23.49], [3.37, 5.62, 50.57], [3.35, 0.61, 48.89], [1.11, 6.95, 46.83], [3.34, 5.73, 45.19], [3.36, 0.69, 43.55], [1.08, 7.01, 41.52], [3.36, 5.78, 39.83], [3.36, 0.65, 36.79], [1.08, 6.97, 35.11], [3.36, 5.73, 33.08], [1.07, 4.47, 31.45], [1.11, 7.04, 29.86], [3.35, 5.8, 27.8], [1.1, 4.6, 26.14], [1.1, 1.84, 50.57], [1.09, 4.39, 48.89], [3.37, 3.17, 46.83], [1.07, 1.95, 45.19], [1.1, 4.48, 43.55], [3.34, 3.23, 41.52], [1.09, 1.99, 39.83], [1.1, 4.43, 36.79], [3.35, 3.19, 35.11], [1.1, 1.94, 33.08], [3.34, 0.68, 31.45], [3.37, 3.24, 29.81], [1.08, 2.04, 27.77], [3.37, 0.78, 26.05]], "largest_force_eV_per_A": 0.02}, "notes_on_the_results": {"warnings": ["Spin–orbit coupling may close or invert Bi₂GeTe₄'s gap, so its edges may be out by a few tenths of an eV.", "The comparison with measurements had no search of the whole zone, and took every spin–orbit shift from r²SCAN, so it doesn't test how the edges of PbCl₂ and Bi₂GeTe₄ are found here."]}, "run_times": ["structure search with the learned potential PET-MAD and D3 (52 atoms): 120 s on 16 vCPUs (AMD EPYC).", "r²SCAN+rVV10 potentials and edges of a bulk crystal in our DFT code, 2 runs (7 to 12 atoms): 6 to 7 s each on 16 vCPUs (AMD EPYC).", "HSE06 band edges of a bulk crystal in our DFT code, 2 runs (7 to 12 atoms): 9 to 14 s each on 16 vCPUs (AMD EPYC).", "r²SCAN+rVV10 relaxation of a slab in our DFT code, 3 runs (24 to 52 atoms): 24 to 202 s each on 16 vCPUs (AMD EPYC, Intel Xeon).", "r²SCAN+rVV10 single point of a slab in our DFT code, 3 runs (24 to 52 atoms): 10 to 192 s each on 16 vCPUs (AMD EPYC, Intel Xeon).", "HSE06 band edges of PbCl₂, at listed points and over the zone, in our DFT code (12 atoms): 16 s on 16 vCPUs (AMD EPYC).", "HSE06 band edges of PbCl₂ over the zone, without and with spin–orbit coupling, each started from r²SCAN, in our DFT code (12 atoms): 79 s on 16 vCPUs (Intel Xeon).", "HSE06 band edges of Bi₂GeTe₄, at listed points and over the zone, in our DFT code (7 atoms): 21 s on 16 vCPUs (Intel Xeon).", "HSE06 band edges of Bi₂GeTe₄ over the zone, without and with spin–orbit coupling, each started from r²SCAN, in our DFT code (7 atoms): 93 s on 16 vCPUs (Intel Xeon)."]}